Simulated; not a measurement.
{"formula": "La2Pt4AgP3", "space_group": "P-4m2", "property": "orbital make-up of the electronic states", "method": {"name": "r²SCAN, with Löwdin's projections of the states", "program": "our DFT code", "known_error": "In our tests on 61 crystals, our DFT code and VASP agreed within 0.05 eV on a centre and 1 point on a share nine times in ten, but another choice of orbitals often changes a share by 10 to 60% of itself, and typically moves a centre by 0.1 eV, or by 0.3 for an early metal's d and 0.7 for a metal's p."}, "notes": ["Our DFT code projects the states on free atoms' orbitals, made orthogonal by Löwdin's method, and our own script averages over energy, so counts and shares are approximate.", "A shell's centre is the mean energy of the middle 80% of its filled states, over all its element's atoms, and its marks are the means around their 10% and 90% points. Its count includes its share of the bonds, so a formally empty shell has one too.", "Energies are from the Fermi level, and states are counted down to −12 eV, or −17 for La 5d and P 3p. A shell may have gaps between its marks, so its centre is a mean and needn't be a level. Weight in a distant band can pull a mark far out, and the centre too.", "Densities of states are of both spins, and are converged to about 5%, except beside narrow peaks and in dips. Those at the Fermi level are averaged over about 0.1 eV, so beside a steep edge they take in its tail.", "The rest of the states lies in shells that aren't named, such as most elements' outer s, or in no orbital, as between the atoms. Most metals' empty p shells aren't projected on, so their neighbours' counts and shares take in part of that weight.", "The d shell of La is wide enough to take in part of the neighbours' states, so its weight in the filled states and at the Fermi level can be too high.", "The f shell of La is empty in the free atom, so its count is mixed in from other states, and its weight in the filled states and at the Fermi level depends much on the projection.", "These states are calculated without spin–orbit coupling, which would split Pt 5d."], "structure": {"cell": {"a": 4.282, "c": 10.198}, "sites": [["La", "2g", 0, 0.5, 0.2449], ["Pt", "1a", 0, 0, 0], ["Pt", "1b", 0.5, 0.5, 0], ["Pt", "2g", 0, 0.5, 0.6503], ["Ag", "1c", 0.5, 0.5, 0.5], ["P", "1d", 0, 0, 0.5], ["P", "2g", 0, 0.5, 0.8762]], "relaxed_in": "r²SCAN", "starting_structure": "a guess, made by putting other elements into a known structure and scaling its cell"}, "values": {"filled_shells": {"La 5d": {"electrons_per_atom": 2.1, "centre_eV": -3.22, "lower_mark_eV": -8.5, "upper_mark_eV": -0.4}, "La 4f": {"electrons_per_atom": 0.2, "centre_eV": -2.31, "lower_mark_eV": -5.6, "upper_mark_eV": -0.2}, "Pt 5d": {"electrons_per_atom": 8.9, "centre_eV": -3.84, "lower_mark_eV": -6.1, "upper_mark_eV": -1.6}, "Ag 4d": {"electrons_per_atom": 9.8, "centre_eV": -5.2, "lower_mark_eV": -6.3, "upper_mark_eV": -2.8}, "P 3p": {"electrons_per_atom": 3.6, "centre_eV": -4.65, "lower_mark_eV": -7.0, "upper_mark_eV": -0.9}}, "states_at_the_fermi_level_per_eV_per_atom": 0.5, "mean_states_per_eV_per_atom_in_ranges_from_the_fermi_level": {"−1.5 to 0 eV": 0.52, "−0.3 to 0 eV": 0.54, "0 to 0.3 eV": 0.46, "0 to 1.5 eV": 0.37}, "shares_at_the_fermi_level_percent": {"Pt 5d": 33, "P 3p": 26, "La 5d": 21, "La 4f": 4, "Ag 4d": 1, "the rest": 13}, "states_at_the_fermi_level_per_eV_per_atom_of_its_element": {"La 5d": 0.54, "La 4f": 0.11, "Pt 5d": 0.42, "Ag 4d": 0.062, "P 3p": 0.44}}, "ground_state": {"method": "r²SCAN", "program": "our DFT code", "energy_above_hull_meV_per_atom": 182, "magnetic_order": "none"}, "notes_on_the_results": {"notes": ["Within 1.5 eV of the Fermi level the density of states, per eV and atom and averaged over about 0.1 eV, is highest (0.68) at −1.15 eV. It stays above half of that from −1.83 to −0.98 eV, which reaches beyond those 1.5 eV. Within 1.5 eV of the Fermi level it is lowest (0.30) at +1.35 eV."]}, "run_times": {"this_property": ["Our DFT code, r²SCAN single point with density of states (10 atoms, 256 k-points, 1,575-point k-mesh for the density of states): 45 s on 16 vCPUs (Intel Xeon)."]}}